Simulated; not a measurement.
{"material": "Pnma TiSi(001) on Pnma MoO₃(100)", "family": "metals on semiconductors and insulators", "design": {"substrate": "MoO3", "film": "TiSi", "fit": 1}, "method": "One abrupt interface between two stoichiometric slabs in vacuum, at 0 K, with the film strained to the substrate. Each crystal was relaxed beforehand in r²SCAN+rVV10 in VASP. The learned potential PET-MAD ranked its faces and endings, and with D3 chose the arrangement, and but for a ferromagnet set the film's thinning and inner displacements and each slab's far face, which DFT holds as they are. r²SCAN+rVV10 in our DFT code (PAW, 480 eV, dipole correction) relaxed up to 6 Å on each side of the interface, and the same atoms of each slab alone, for up to three pairs of endings. The values are those of the pair with the highest work of separation less what its two cuts cost in the potential. Band edges are those of the unstrained bulk crystals in HSE06, plus any spin–orbit shift from r²SCAN in VASP, lined up by the atoms' potentials in each slab's middle, and followed to the interface along any field there.", "check_against_measurements": {"summary": "The barriers were compared with published measurements on 249 pairs, whatever face was measured and with a pair's two barriers related by its measured gap, and were 0.45 eV off for electrons and 0.53 for holes (root mean square), with the largest misses on wide gaps. Their differences between two substrates under one metal beat predicting none, though for electrons only narrowly without the gaps of over 5 eV, but those between two metals on one substrate didn't: they were 0.44 eV off against 0.38, though 70% of those measured at 0.2 eV or more had the right sign. The works were compared with those of 62 pairs, mostly from liquid drops on ceramics or glass and then raised by 28% (the median by which the solid metals' calculated surface energies exceed their liquids' measured surface tensions), and were 0.76 J/m² too high on average, most of all on nitrides, SiC and diamond, and their differences were worse than predicting none (1.04 against 0.54 J/m²). The dipole is unchecked. Where two metals' barriers were calculated to differ by 0.65 eV or more, the measured difference was typically a third of that, so a ranking of metals is the calculation's, and may not hold in real contacts. The 25 electron barriers that were calculated at 0.6 eV or less, with 1.5 eV or more for holes, were 0.5 eV too low on average. About a fifth of the library was added after this comparison: most of its magnets, ordered alloys and semimetals, every crystal of over 24 atoms, and those with Pr, Nd or a noble gas. Eleven electron barriers with those metals, seven of them Cr's, were then 0.77 eV off, or 0.43 without Cr on BN, which was 2.2 eV too low. Three more were stopped unfinished.", "properties": {"electron barrier": {"bar": "missed, with an error in a change of substrate of 0.63 eV, against a bar of 0.40 and 1.31 for predicting no change", "least_change_taken_as_resolved": "0.65 eV"}, "hole barrier": {"bar": "missed, with an error in a change of substrate of 0.80 eV, against a bar of 0.40 and 1.71 for predicting no change", "least_change_taken_as_resolved": "0.8 eV"}}, "failed": {"a barrier's change between two metals on one substrate": "an error of 0.44 eV, against a bar of 0.40 and 0.38 for predicting no change", "work of separation": "an error in a change of 1.04 J/m², against a bar of 0.45 and 0.54 for predicting no change"}}, "known_limit": "Against measurements of liquid metals on crystals with a gap, this method's works of separation did worse than predicting no change. They are those of ideal, clean faces, and can be many times the measured ones, above all on diamond, SiC and nitrides.", "warnings": ["Nothing tests whether the two crystals would react, or whether this interface could be grown. Other faces, endings or oxygen contents can give very different values."], "caution": "Some of these results are doubtful; see the notes after them.", "substrate": {"formula": "MoO3", "space_group": "Pnma", "lattice_lengths_A": [13.616, 3.687, 3.901], "face": "(100)", "cells_in_the_ending": 1, "outer_planes_before_relaxing": "O, MoO at 1.8 Å, O at 2.2 Å", "hse06_gap_eV": 3.2, "spin_orbit_coupling_included": true, "bare_ionisation_energy_eV": 9.57, "bare_electron_affinity_eV": 6.37}, "film": {"formula": "TiSi", "space_group": "Pnma", "lattice_lengths_A": [6.5, 3.627, 4.988], "face": "(001)", "cells_in_the_ending": 1, "outer_planes_before_relaxing": "TiSi, TiSi at 1.2 Å, TiSi at 2.5 Å", "bare_work_function_eV": 4.0}, "fit": "3 cells of TiSi(001) on 5 of MoO₃(100), with [010] along [010], in 71.9 Å² and 180 atoms; the film is strained by +1.7% and +0.0% in the plane and −0.4% along its normal", "values": {"electron_barrier_eV": 0.27, "hole_barrier_eV": 2.93, "work_of_separation_J_per_m2": 1.46, "shortest_distance_across_A": 1.85, "interface_dipole_eV": -2.64}, "standard_errors": {"electron_barrier_eV": 0.2, "hole_barrier_eV": 0.2}, "definitions": {"electron_barrier_eV": "The substrate's conduction edge less the Fermi level.", "hole_barrier_eV": "The Fermi level less the substrate's valence edge.", "work_of_separation_J_per_m2": "The energy to part the interface into two relaxed slabs, with the film still strained.", "shortest_distance_across_A": "The shortest distance between an atom of the substrate and one of the film.", "interface_dipole_eV": "How far joining raises the film's levels against the substrate's, from where a common vacuum level puts them.", "standard_errors": "Rough allowances for tied endings, a field in a slab or charge in r²SCAN's bands. They aren't statistical, and leave out the method's own error."}, "search": ["the learned potential PET-MAD, with D3's dispersion, relaxed 32 placings, and has a work of separation of 1.71 J/m² for this one", "MoO₃ ends, before relaxing and in one cell of its face, in O, MoO at 1.8 Å, O at 2.2 Å", "TiSi ends, before relaxing and in one cell of its face, in TiSi, TiSi at 1.2 Å, TiSi at 2.5 Å"], "other_endings": [], "bonding": "shortest distance across 1.85 Å (Ti–O, the film's atom first); contacts within 1.17 times their covalent radii and 0.7 Å of both atoms' shortest: Ti–O 7.0 per nm² at 1.85–2.26 Å", "structure": {"cell_A": [[3.687, 0.0, 0.0], [0.0, 19.507, 0.0], [0.0, 0.0, 46.08]], "symbols": "O Mo O O O O Mo O O Mo O O O O Mo O O Mo O O O O Mo O O Mo O O O O Mo O O Mo O O O O Mo O O Mo O O O O Mo O O Mo O O O O Mo O O Mo O O O O Mo O O Mo O O O O Mo O O Mo O O O O Mo O O Mo O O O O Mo O O Mo O O O O Mo O O Mo O O O O Mo O O Mo O O O O Mo O O Mo O O O O Mo O Ti Si Si Ti Ti Si Si Ti Ti Si Si Ti Ti Si Si Ti Ti Si Si Ti Ti Si Si Ti Ti Si Si Ti Ti Si Si Ti Ti Si Si Ti Ti Si Si Ti Ti Si Si Ti Ti Si Si Ti Ti Si Si Ti Ti Si Si Ti Ti Si Si Ti", "substrate_atoms": 120, "positions_from_the_learned_potential_A": [[0.92, 0.11, 6.79], [0.92, 0.28, 8.45], [0.92, 2.02, 8.67], [2.76, 19.49, 8.99], [0.92, 3.9, 10.83], [2.76, 1.88, 11.13], [2.76, 3.61, 11.36], [2.77, 3.77, 13.02], [0.92, 1.82, 13.61], [0.92, 1.65, 15.28], [0.92, 3.82, 15.5], [2.77, 1.95, 15.81], [0.92, 1.95, 17.63], [2.77, 0.08, 17.94], [2.77, 2.25, 18.16], [2.77, 2.08, 19.83], [0.92, 0.13, 20.42], [0.92, 0.3, 22.07], [0.92, 2.05, 22.32], [2.77, 0.08, 22.69], [0.92, 3.85, 24.43], [2.77, 1.83, 25.07], [2.77, 3.55, 24.8], [2.77, 4.08, 26.53], [0.92, 4.01, 6.79], [0.92, 4.18, 8.45], [0.92, 5.92, 8.67], [2.76, 3.89, 8.99], [0.92, 7.8, 10.83], [2.76, 5.78, 11.13], [2.76, 7.51, 11.36], [2.77, 7.67, 13.02], [0.92, 5.72, 13.61], [0.92, 5.55, 15.28], [0.92, 7.72, 15.5], [2.77, 5.85, 15.81], [0.92, 5.85, 17.63], [2.77, 3.98, 17.94], [2.77, 6.15, 18.16], [2.77, 5.99, 19.83], [0.92, 4.04, 20.42], [0.92, 4.18, 22.07], [0.92, 5.92, 22.35], [2.77, 3.87, 22.69], [0.92, 7.81, 24.71], [2.77, 5.77, 24.66], [2.77, 7.42, 25.12], [2.77, 7.36, 26.88], [0.92, 7.92, 6.79], [0.92, 8.09, 8.45], [0.92, 9.82, 8.67], [2.76, 7.79, 8.99], [0.92, 11.71, 10.83], [2.76, 9.68, 11.13], [2.76, 11.41, 11.36], [2.77, 11.57, 13.02], [0.92, 9.62, 13.61], [0.92, 9.45, 15.28], [0.92, 11.62, 15.5], [2.77, 9.75, 15.81], [0.92, 9.75, 17.63], [2.77, 7.89, 17.94], [2.77, 10.05, 18.16], [2.77, 9.89, 19.83], [0.92, 7.94, 20.42], [0.92, 8.08, 22.08], [0.92, 9.83, 22.35], [2.77, 7.82, 22.69], [0.92, 11.75, 24.48], [2.77, 9.66, 24.89], [2.77, 11.39, 24.85], [2.77, 11.61, 26.65], [0.92, 11.82, 6.79], [0.92, 11.99, 8.45], [0.92, 13.72, 8.67], [2.76, 11.69, 8.99], [0.92, 15.61, 10.83], [2.76, 13.58, 11.13], [2.76, 15.31, 11.36], [2.77, 15.47, 13.02], [0.92, 13.52, 13.61], [0.92, 13.36, 15.28], [0.92, 15.52, 15.5], [2.77, 13.65, 15.81], [0.92, 13.66, 17.63], [2.77, 11.79, 17.94], [2.77, 13.95, 18.16], [2.77, 13.79, 19.83], [0.92, 11.84, 20.42], [0.92, 11.98, 22.08], [0.92, 13.72, 22.32], [2.77, 11.71, 22.71], [0.93, 15.64, 24.38], [2.77, 13.64, 24.95], [2.77, 15.38, 24.8], [2.77, 16.01, 26.45], [0.92, 15.72, 6.79], [0.92, 15.89, 8.45], [0.92, 17.62, 8.67], [2.76, 15.59, 8.99], [0.92, 0.0, 10.83], [2.76, 17.49, 11.13], [2.76, 19.21, 11.36], [2.77, 19.37, 13.02], [0.92, 17.42, 13.61], [0.92, 17.26, 15.28], [0.92, 19.42, 15.5], [2.77, 17.56, 15.81], [0.92, 17.56, 17.63], [2.77, 15.69, 17.94], [2.77, 17.86, 18.16], [2.77, 17.69, 19.83], [0.92, 15.74, 20.42], [0.92, 15.9, 22.07], [0.92, 17.65, 22.31], [2.77, 15.56, 22.65], [0.92, 0.03, 24.66], [2.77, 17.52, 24.41], [2.77, 19.13, 25.0], [2.77, 18.71, 26.73], [2.76, 7.3, 39.19], [0.92, 5.62, 39.29], [0.92, 8.95, 38.36], [2.77, 10.78, 38.15], [0.92, 6.57, 36.85], [2.77, 8.38, 36.82], [2.77, 11.61, 35.75], [0.92, 9.81, 35.71], [2.77, 7.49, 34.41], [0.92, 5.69, 34.34], [0.92, 8.94, 33.29], [2.77, 10.74, 33.22], [0.92, 6.56, 31.9], [2.77, 8.35, 31.78], [2.77, 11.67, 30.84], [0.92, 9.87, 30.82], [2.77, 7.54, 29.07], [0.92, 5.68, 29.28], [0.92, 9.12, 28.37], [2.77, 10.83, 28.32], [2.76, 13.8, 39.19], [0.92, 12.12, 39.29], [0.92, 15.45, 38.36], [2.77, 17.28, 38.15], [0.92, 13.07, 36.85], [2.77, 14.88, 36.82], [2.77, 18.12, 35.75], [0.92, 16.31, 35.71], [2.77, 13.99, 34.41], [0.92, 12.19, 34.34], [0.92, 15.44, 33.29], [2.77, 17.26, 33.21], [0.92, 13.08, 31.95], [2.77, 14.88, 31.9], [2.77, 18.13, 30.78], [0.92, 16.36, 30.85], [2.77, 14.09, 29.52], [0.92, 12.3, 29.39], [0.92, 15.44, 28.51], [2.77, 17.17, 28.08], [2.76, 0.79, 39.19], [0.92, 18.62, 39.29], [0.92, 2.44, 38.36], [2.77, 4.28, 38.15], [0.92, 0.07, 36.85], [2.77, 1.88, 36.82], [2.77, 5.11, 35.75], [0.92, 3.31, 35.71], [2.77, 0.99, 34.41], [0.92, 18.69, 34.34], [0.92, 2.44, 33.29], [2.77, 4.26, 33.2], [0.92, 0.04, 31.92], [2.77, 1.86, 31.88], [2.77, 5.16, 30.77], [0.92, 3.34, 30.81], [2.77, 1.0, 29.49], [0.92, 18.66, 29.32], [0.92, 2.28, 28.43], [2.77, 3.99, 28.35]], "relaxed_positions_A": [[0.92, 0.11, 6.79], [0.92, 0.28, 8.45], [0.92, 2.02, 8.67], [2.76, 19.49, 8.99], [0.92, 3.9, 10.83], [2.76, 1.88, 11.13], [2.76, 3.61, 11.36], [2.77, 3.77, 13.02], [0.92, 1.82, 13.61], [0.92, 1.65, 15.28], [0.92, 3.82, 15.5], [2.77, 1.95, 15.81], [0.92, 1.95, 17.63], [2.77, 0.08, 17.94], [2.77, 2.25, 18.16], [2.77, 2.08, 19.83], [0.92, 0.13, 20.42], [0.92, 0.29, 22.08], [0.92, 2.07, 22.28], [2.77, 0.13, 22.7], [0.92, 3.84, 24.36], [2.77, 1.89, 25.09], [2.77, 3.65, 24.83], [2.77, 4.14, 26.55], [0.92, 4.01, 6.79], [0.92, 4.18, 8.45], [0.92, 5.92, 8.67], [2.76, 3.89, 8.99], [0.92, 7.8, 10.83], [2.76, 5.78, 11.13], [2.76, 7.51, 11.36], [2.77, 7.67, 13.02], [0.92, 5.72, 13.61], [0.92, 5.55, 15.28], [0.92, 7.72, 15.5], [2.77, 5.85, 15.81], [0.92, 5.85, 17.63], [2.77, 3.98, 17.94], [2.77, 6.15, 18.16], [2.77, 5.99, 19.83], [0.92, 4.04, 20.42], [0.92, 4.16, 22.08], [0.92, 5.94, 22.32], [2.77, 3.95, 22.71], [0.92, 7.83, 24.6], [2.77, 5.83, 24.69], [2.77, 7.53, 25.07], [2.77, 7.48, 26.82], [0.92, 7.92, 6.79], [0.92, 8.09, 8.45], [0.92, 9.82, 8.67], [2.76, 7.79, 8.99], [0.92, 11.71, 10.83], [2.76, 9.68, 11.13], [2.76, 11.41, 11.36], [2.77, 11.57, 13.02], [0.92, 9.62, 13.61], [0.92, 9.45, 15.28], [0.92, 11.62, 15.5], [2.77, 9.75, 15.81], [0.92, 9.75, 17.63], [2.77, 7.89, 17.94], [2.77, 10.05, 18.16], [2.77, 9.89, 19.83], [0.92, 7.94, 20.42], [0.92, 8.06, 22.09], [0.92, 9.83, 22.32], [2.76, 7.87, 22.72], [0.92, 11.74, 24.44], [2.77, 9.74, 24.96], [2.77, 11.49, 24.92], [2.77, 11.71, 26.7], [0.92, 11.82, 6.79], [0.92, 11.99, 8.45], [0.92, 13.72, 8.67], [2.76, 11.69, 8.99], [0.92, 15.61, 10.83], [2.76, 13.58, 11.13], [2.76, 15.31, 11.36], [2.77, 15.47, 13.02], [0.92, 13.52, 13.61], [0.92, 13.36, 15.28], [0.92, 15.52, 15.5], [2.77, 13.65, 15.81], [0.92, 13.66, 17.63], [2.77, 11.79, 17.94], [2.77, 13.95, 18.16], [2.77, 13.79, 19.83], [0.92, 11.84, 20.42], [0.92, 11.96, 22.09], [0.92, 13.72, 22.29], [2.76, 11.75, 22.73], [0.92, 15.61, 24.33], [2.76, 13.7, 24.99], [2.77, 15.46, 24.84], [2.77, 16.06, 26.49], [0.92, 15.72, 6.79], [0.92, 15.89, 8.45], [0.92, 17.62, 8.67], [2.76, 15.59, 8.99], [0.92, 0.0, 10.83], [2.76, 17.49, 11.13], [2.76, 19.21, 11.36], [2.77, 19.37, 13.02], [0.92, 17.42, 13.61], [0.92, 17.26, 15.28], [0.92, 19.42, 15.5], [2.77, 17.56, 15.81], [0.92, 17.56, 17.63], [2.77, 15.69, 17.94], [2.77, 17.86, 18.16], [2.77, 17.69, 19.83], [0.92, 15.74, 20.42], [0.92, 15.9, 22.08], [0.92, 17.66, 22.29], [2.76, 15.62, 22.65], [0.92, 0.04, 24.53], [2.76, 17.57, 24.46], [2.77, 19.23, 24.99], [2.77, 18.82, 26.72], [2.76, 7.43, 39.26], [0.92, 5.75, 39.36], [0.92, 9.07, 38.43], [2.76, 10.91, 38.23], [0.92, 6.7, 36.92], [2.76, 8.51, 36.89], [2.76, 11.74, 35.82], [0.92, 9.94, 35.78], [2.76, 7.62, 34.48], [0.92, 5.82, 34.41], [0.92, 9.07, 33.36], [2.77, 10.87, 33.28], [0.92, 6.69, 31.96], [2.77, 8.48, 31.81], [2.77, 11.81, 30.9], [0.92, 10.02, 30.87], [2.76, 7.64, 29.08], [0.92, 5.77, 29.3], [0.92, 9.21, 28.41], [2.77, 10.9, 28.38], [2.76, 13.93, 39.26], [0.92, 12.25, 39.36], [0.92, 15.58, 38.43], [2.76, 17.41, 38.23], [0.92, 13.2, 36.92], [2.76, 15.01, 36.89], [2.76, 18.25, 35.82], [0.92, 16.44, 35.78], [2.76, 14.12, 34.48], [0.92, 12.32, 34.41], [0.92, 15.57, 33.36], [2.77, 17.4, 33.27], [0.92, 13.22, 32.0], [2.77, 15.02, 31.95], [2.77, 18.26, 30.81], [0.92, 16.48, 30.9], [2.77, 14.2, 29.57], [0.92, 12.37, 29.41], [0.92, 15.57, 28.53], [2.77, 17.3, 28.13], [2.76, 0.92, 39.26], [0.92, 18.75, 39.36], [0.92, 2.57, 38.43], [2.76, 4.41, 38.23], [0.92, 0.2, 36.92], [2.76, 2.01, 36.89], [2.76, 5.24, 35.82], [0.92, 3.44, 35.78], [2.76, 1.12, 34.48], [0.92, 18.82, 34.41], [0.92, 2.56, 33.36], [2.77, 4.41, 33.26], [0.92, 0.17, 31.96], [2.77, 1.99, 31.93], [2.77, 5.31, 30.81], [0.92, 3.47, 30.85], [2.77, 1.12, 29.55], [0.92, 18.76, 29.32], [0.92, 2.41, 28.48], [2.77, 4.1, 28.4]], "largest_force_eV_per_A": 0.073}, "notes_on_the_results": {"warnings": ["The Fermi level has reached r²SCAN's own conduction band, whose carriers hold it back, so the barriers are less sure. The edges are read just behind the relaxed atoms."]}, "run_times": ["structure search with the learned potential PET-MAD and D3 (180 atoms): 324 s on 16 vCPUs (Intel Xeon).", "r²SCAN+rVV10 potentials and edges of a bulk crystal in our DFT code (16 atoms): 6 s on 16 vCPUs (AMD EPYC).", "HSE06 band edges of a bulk crystal in our DFT code (16 atoms): 13 s on 16 vCPUs (Intel Xeon).", "r²SCAN+rVV10 relaxation of a slab in our DFT code, 3 runs (60 to 180 atoms): 80 to 1,366 s each on 16 vCPUs (AMD EPYC).", "r²SCAN+rVV10 single point of a slab in our DFT code (180 atoms): 299 s on 60 vCPUs (AMD EPYC).", "r²SCAN+rVV10 single point of a slab in our DFT code, 2 runs (60 to 120 atoms): 40 to 126 s each on 16 vCPUs (AMD EPYC, Intel Xeon)."]}